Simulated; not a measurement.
{"series": "Selective deposition: Ru(EtCp)(dmpd) [(2,4-dimethylpentadienyl)(ethylcyclopentadienyl)ruthenium] on a layer of pyridine on each surface", "what_changes": "the surface", "about": "These values are gathered from the members' own records, and the series may have further members that aren't given here. A pair of members is compared in the methods that have both. The methods disagree on it if two put it in opposite orders, each by more than any stated margin, and it's otherwise too close to tell if one is within that margin. Signs are counted likewise. A percentage is null where the mean size is within the margin. Agreement between methods doesn't show that they're right.", "quantities": [{"quantity": "the whole precursor's adsorption energy on the full layer, in eV", "methods_and_checks": ["Plane-wave PAW DFT on slabs in the DFT code. Learned potentials proposed the structures, r²SCAN+rVV10 converged them, and any other method is a single point on those. Energies have no zero-point terms. Each member has the fastest of its searched reactions, by transition-state theory at 250 °C and 10 Pa, so the sort can change along the series. A product can fall back until its by-product leaves, or until a further step uses it up, which is assumed to take a second. An H atom that splits off an arriving molecule on a metal is assumed not to return. The layer is one packing in a small periodic cell, on an ideal slab, and a missing molecule repeats in every cell. A real layer has a range of gaps, and boundaries and dirt, and can spread aside to make room. A co-reactant can also change it, as by hydrolysing a silane's remaining ligands. So these numbers don't say whether a real film grows. No barrier in a layer has been checked against a measurement. Forty cases on layers were searched again, from another seed and with twice the effort. In r²SCAN+rVV10, 76 bound states moved by 0.06 eV on average (5% of the binding), and three were lower by 0.2 to 0.9 eV. 126 reactions' tops moved by 0.15 eV (13% of their mean distance from the gas's level): 12 were lower by 0.2 to 1.3 eV, and 14 higher by 0.2 to 1.0. So the fastest rate at 250 °C moved over a hundredfold on 17 of 75 faces. Both searches share their potentials and their rules for sites, and can miss the same path. These are calculated steps on ideal slabs, and no forecast of whether or where a film grows, even where the methods agree. A rule that we built on such steps called 22 of 50 published cases of selective deposition rightly (44%), where always saying “no selectivity” gets 25."], "members": [{"member": "bare Ru(0001)", "r²SCAN+rVV10": -0.6, "rev-vdW-DF2": -0.5, "optB88-vdW": -0.72}]}, {"quantity": "the energy of the fastest reaction's top on the full layer, from the reactants, in eV"}, {"quantity": "the whole precursor's adsorption energy on the layer with one molecule missing, in eV", "methods_and_checks": ["Plane-wave PAW DFT on slabs in the DFT code. Learned potentials proposed the structures, r²SCAN+rVV10 converged them, and any other method is a single point on those. Energies have no zero-point terms. Each member has the fastest of its searched reactions, by transition-state theory at 250 °C and 10 Pa, so the sort can change along the series. A product can fall back until its by-product leaves, or until a further step uses it up, which is assumed to take a second. An H atom that splits off an arriving molecule on a metal is assumed not to return. The layer is one packing in a small periodic cell, on an ideal slab, and a missing molecule repeats in every cell. A real layer has a range of gaps, and boundaries and dirt, and can spread aside to make room. A co-reactant can also change it, as by hydrolysing a silane's remaining ligands. So these numbers don't say whether a real film grows. No barrier in a layer has been checked against a measurement. Forty cases on layers were searched again, from another seed and with twice the effort. In r²SCAN+rVV10, 76 bound states moved by 0.06 eV on average (5% of the binding), and three were lower by 0.2 to 0.9 eV. 126 reactions' tops moved by 0.15 eV (13% of their mean distance from the gas's level): 12 were lower by 0.2 to 1.3 eV, and 14 higher by 0.2 to 1.0. So the fastest rate at 250 °C moved over a hundredfold on 17 of 75 faces. Both searches share their potentials and their rules for sites, and can miss the same path. These are calculated steps on ideal slabs, and no forecast of whether or where a film grows, even where the methods agree. A rule that we built on such steps called 22 of 50 published cases of selective deposition rightly (44%), where always saying “no selectivity” gets 25."], "members": [{"member": "bare Ru(0001)", "r²SCAN+rVV10": -0.58, "rev-vdW-DF2": -0.49, "optB88-vdW": -0.7}]}, {"quantity": "the energy of the fastest reaction's top on the layer with one molecule missing, from the reactants, in eV"}]}